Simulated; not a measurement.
{"series": "Adsorption of the hydrides of Ge, As, Se and Br on Ge(100)-(2×1), with one H on each dimer atom", "what_changes": "the element", "about": "These values are gathered from the members' own records, and the series may have further members that aren't given here. A pair of members is compared in the methods that have both. The methods disagree on it if two put it in opposite orders, each by more than any stated margin, and it's otherwise too close to tell if one is within that margin. Signs are counted likewise. A percentage is null where the mean size is within the margin. Agreement between methods doesn't show that they're right.", "quantities": [{"quantity": "adsorption energy, in eV", "methods_and_checks": ["Plane-wave PAW DFT, with one adsorbate in a periodic slab's cell. A learned potential proposed the poses, r²SCAN+rVV10 relaxed the best, and the other functionals took its lowest structure, which they relaxed again on metals and left as it was elsewhere, so another form may be lower in them. Each value is for the lowest structure found in which the adsorbate stays whole, counted from the clean slab and the free adsorbate, and is negative for binding. A member that reacted in every start, or in effect in its lowest structure, is missing. Reactions weren't searched for and no barrier was calculated, so a member with no remark on a lower product may be only metastable too. Members can also differ in their cell, as each one's coverage shows, and unlike surfaces in their slab's thickness and in how fully they're ended."], "members": [{"member": "GeH4", "note": "0.8 per nm²; no bond to the surface; its class is unchecked against measurements", "r²SCAN+rVV10": -0.21, "rev-vdW-DF2": -0.19, "RPBE-D3": -0.2, "HSE06-D3": -0.32, "ωB97M-V": -0.28}, {"member": "AsH3", "note": "0.8 per nm²; no bond to the surface; its class is unchecked against measurements", "r²SCAN+rVV10": -0.21, "rev-vdW-DF2": -0.19, "RPBE-D3": -0.22, "HSE06-D3": -0.33, "ωB97M-V": -0.27}, {"member": "HBr", "note": "0.8 per nm²; no bond to the surface; its class is unchecked against measurements", "r²SCAN+rVV10": -0.21, "rev-vdW-DF2": -0.19, "RPBE-D3": -0.21, "HSE06-D3": -0.29, "ωB97M-V": -0.23}], "agreement": {"margin": 0.05, "all methods": {"on_each_member's_sign": {"agree": 3, "disagree": 0}, "on_each_pair's_order": {"agree": 0, "disagree": 0, "too_close_to_tell": 3}}, "rev-vdW-DF2 against r²SCAN+rVV10": {"on_each_member's_sign": {"agree": 3, "disagree": 0}, "on_each_pair's_order": {"agree": 0, "disagree": 0, "too_close_to_tell": 3}, "mean_difference": 0.02, "mean_absolute_difference_as_percent_of_the_mean_size": 9.5, "mean_absolute_difference_in_changes_between_members_as_percent_of_their_mean_size": null}, "RPBE-D3 against r²SCAN+rVV10": {"on_each_member's_sign": {"agree": 3, "disagree": 0}, "on_each_pair's_order": {"agree": 0, "disagree": 0, "too_close_to_tell": 3}, "mean_difference": 0.0, "mean_absolute_difference_as_percent_of_the_mean_size": 3.2, "mean_absolute_difference_in_changes_between_members_as_percent_of_their_mean_size": null}, "HSE06-D3 against r²SCAN+rVV10": {"on_each_member's_sign": {"agree": 3, "disagree": 0}, "on_each_pair's_order": {"agree": 0, "disagree": 0, "too_close_to_tell": 3}, "mean_difference": -0.103, "mean_absolute_difference_as_percent_of_the_mean_size": 49.2, "mean_absolute_difference_in_changes_between_members_as_percent_of_their_mean_size": null}, "ωB97M-V against r²SCAN+rVV10": {"on_each_member's_sign": {"agree": 3, "disagree": 0}, "on_each_pair's_order": {"agree": 0, "disagree": 0, "too_close_to_tell": 3}, "mean_difference": -0.05, "mean_absolute_difference_as_percent_of_the_mean_size": 23.8, "mean_absolute_difference_in_changes_between_members_as_percent_of_their_mean_size": null}}}]}